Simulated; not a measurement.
{"material": "amorphous Al₅₂Si₄₈ oxynitride with 13% N", "family": "silicate, aluminate and oxynitride glasses", "design": {"Al": 52, "Mg": 0, "Sr": 0, "La": 0, "Y": 0, "Sc": 0, "Ta": 0, "Ti": 0, "nitrogen": 13}, "nominal_atomic_percent": {"Al": 19.74, "Si": 18.23, "O": 53.97, "N": 8.06}, "method": "One small cell of this glass, which a learned potential quenched from the melt. r²SCAN in the DFT code relaxed the atoms without spin, in a cell whose volume the potential had set, and HSE06 was run on the result. A gap lies between a cell's highest filled and lowest empty levels at Γ, so tail and defect states count. The formation energy is from the elements' crystals and O₂ and N₂ molecules, with no correction. The quench is many orders of magnitude faster than any real melt's, and the glass has no hydrogen or pores, so a deposited film may be denser or lighter. This composition may crystallise, unmix or lose nitrogen when it is really melted.", "check_against_measurements": "None of these values has been checked against measurements.", "atoms_in_the_cell": {"Al": 15, "N": 7, "O": 42, "Si": 15}, "shows_crystalline_order": false, "formation_energy_ev_per_atom": -2.7, "r2scan_gap_ev": 3.846, "hse06_gap_ev": 4.786, "relaxation": {"converged": true, "steps": 7, "energy_change_ev": -0.087, "largest_force_left_ev_per_angstrom": 0.015}, "structure_from_the_learned_potential": {"cubic_cell_side_angstrom": 10.011, "positions_angstrom": {"Al": [[1.567, 1.591, 4.655], [5.012, 8.843, 0.551], [8.108, 7.315, 6.532], [9.192, 9.922, 7.756], [5.454, 1.749, 2.044], [9.136, 5.413, 8.194], [5.791, 6.638, 7.734], [7.599, 7.451, 2.337], [1.829, 0.035, 9.214], [1.6, 5.453, 0.523], [8.723, 1.95, 3.197], [0.864, 4.216, 3.122], [3.471, 3.757, 2.97], [5.858, 1.961, 4.573], [0.216, 9.656, 2.366]], "N": [[8.284, 9.106, 6.47], [1.039, 7.992, 5.196], [3.089, 5.593, 9.517], [8.56, 1.678, 7.652], [4.038, 7.431, 1.524], [6.009, 3.085, 8.438], [4.62, 5.246, 7.262]], "O": [[5.932, 3.213, 5.757], [1.91, 8.809, 2.799], [0.338, 1.035, 3.496], [2.061, 4.307, 1.801], [8.72, 0.521, 1.817], [9.851, 4.979, 9.912], [6.991, 8.634, 1.044], [2.012, 3.189, 4.0], [7.519, 6.172, 7.862], [8.567, 6.659, 5.002], [1.339, 7.108, 0.928], [7.044, 1.16, 9.945], [0.991, 2.19, 6.334], [9.249, 8.15, 2.99], [6.104, 7.892, 6.527], [6.05, 0.32, 5.142], [9.298, 4.155, 7.066], [3.685, 2.642, 6.898], [7.6, 3.724, 0.412], [1.132, 9.67, 0.804], [6.929, 1.985, 3.094], [4.962, 0.248, 1.477], [1.958, 1.688, 8.71], [3.731, 7.777, 4.258], [5.013, 3.111, 1.045], [8.87, 2.568, 4.91], [0.584, 5.81, 3.627], [8.872, 9.411, 9.385], [8.224, 5.949, 1.755], [5.133, 7.536, 9.176], [9.84, 6.889, 7.444], [4.474, 2.35, 3.451], [6.138, 0.366, 7.702], [2.581, 0.198, 4.933], [2.447, 6.941, 7.261], [1.925, 4.302, 7.621], [0.995, 9.237, 7.759], [6.127, 7.187, 3.196], [5.7, 5.392, 0.181], [3.184, 9.063, 9.873], [9.394, 3.548, 2.296], [4.186, 5.307, 3.294]], "Si": [[2.411, 8.706, 4.387], [4.404, 6.37, 0.157], [6.972, 1.632, 8.344], [7.906, 9.928, 0.529], [3.031, 5.518, 7.834], [8.723, 4.589, 1.139], [6.017, 3.806, 10.003], [2.168, 2.689, 7.473], [6.634, 9.489, 6.382], [5.071, 3.585, 7.054], [2.324, 8.347, 1.185], [4.562, 6.871, 3.157], [9.876, 7.111, 4.209], [1.105, 7.771, 6.905], [9.245, 2.691, 6.46]]}}, "structure_relaxed_by_dft": {"cubic_cell_side_angstrom": 10.011, "positions_angstrom": {"Al": [[1.56, 1.592, 4.653], [5.006, 8.846, 0.582], [8.087, 7.332, 6.495], [9.188, 9.907, 7.724], [5.446, 1.736, 2.053], [9.122, 5.43, 8.184], [5.781, 6.652, 7.706], [7.6, 7.468, 2.351], [1.829, 0.026, 9.221], [1.592, 5.459, 0.537], [8.718, 1.951, 3.209], [0.87, 4.231, 3.126], [3.486, 3.768, 2.979], [5.854, 1.962, 4.582], [0.214, 9.661, 2.361]], "N": [[8.296, 9.123, 6.412], [1.065, 7.974, 5.193], [3.07, 5.611, 9.523], [8.549, 1.662, 7.641], [4.03, 7.415, 1.532], [6.008, 3.079, 8.452], [4.619, 5.232, 7.27]], "O": [[5.959, 3.186, 5.788], [1.918, 8.823, 2.796], [0.326, 1.033, 3.502], [2.073, 4.314, 1.809], [8.73, 0.529, 1.793], [9.841, 4.99, 9.92], [6.999, 8.645, 1.049], [2.003, 3.197, 4.012], [7.513, 6.184, 7.834], [8.581, 6.633, 4.992], [1.318, 7.11, 0.929], [7.009, 1.135, 9.943], [0.988, 2.183, 6.343], [9.253, 8.165, 3.004], [6.123, 7.896, 6.5], [6.049, 0.314, 5.104], [9.28, 4.162, 7.067], [3.694, 2.626, 6.913], [7.595, 3.725, 0.423], [1.116, 9.652, 0.797], [6.928, 1.982, 3.098], [4.909, 0.236, 1.521], [1.959, 1.684, 8.719], [3.747, 7.784, 4.262], [5.023, 3.1, 1.064], [8.878, 2.578, 4.912], [0.614, 5.845, 3.572], [8.86, 9.404, 9.357], [8.214, 5.963, 1.751], [5.141, 7.53, 9.179], [9.849, 6.89, 7.435], [4.465, 2.345, 3.462], [6.15, 0.371, 7.674], [2.587, 0.207, 4.921], [2.461, 6.941, 7.271], [1.935, 4.287, 7.629], [1.001, 9.232, 7.753], [6.139, 7.201, 3.225], [5.677, 5.377, 0.19], [3.178, 9.052, 9.882], [9.397, 3.571, 2.301], [4.204, 5.31, 3.311]], "Si": [[2.429, 8.708, 4.379], [4.4, 6.375, 0.158], [6.968, 1.627, 8.346], [7.916, 9.926, 0.512], [3.033, 5.506, 7.845], [8.715, 4.601, 1.149], [6.009, 3.798, 0.01], [2.176, 2.676, 7.474], [6.637, 9.499, 6.347], [5.078, 3.575, 7.065], [2.315, 8.341, 1.183], [4.572, 6.874, 3.164], [9.887, 7.114, 4.21], [1.116, 7.759, 6.905], [9.241, 2.69, 6.475]]}}, "run_times": ["a learned potential's quench at 7 K/ps in LAMMPS, 4 melts to a run, 4 runs (398 to 400 atoms): 4,505 to 5,239 s each on 4 vCPUs (AMD EPYC).", "a learned potential's quench of 6 small cells in LAMMPS (79 atoms): 320 s on 4 vCPUs (AMD EPYC).", "r²SCAN relaxation, 6 runs (79 atoms): 16 to 63 s each on 16 vCPUs (AMD EPYC, Intel Xeon).", "r²SCAN single point, 6 runs (79 atoms): 7 to 12 s each on 16 vCPUs (AMD EPYC).", "HSE06 single point, 6 runs (79 atoms): 12 to 28 s each on 16 vCPUs (AMD EPYC, Intel Xeon)."]}